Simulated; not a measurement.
{"series": "Single impacts of Cl at 25 eV on Si(100), along the normal, aimed at point 1 of an evenly scattered sequence", "what_changes": "the surface's ending or coverage, and with it the atoms at the aim", "about": "These values are gathered from the members' own records, and the series may have further members that aren't given here. A pair of members is compared in the methods that have both. The methods disagree on it if two put it in opposite orders, each by more than any stated margin, and it's otherwise too close to tell if one is within that margin. Signs are counted likewise. A percentage is null where the mean size is within the margin. Agreement between methods doesn't show that they're right.", "quantities": [{"quantity": "the share of its energy that the projectile takes away, in %", "methods_and_checks": ["Each value is from one trajectory of a neutral atom into a slab at rest, by Born–Oppenheimer dynamics in VASP in the functional that is named. It hasn't been checked against measurements. The periodic cells are small, which can change what leaves and the damage. Such cells were tested against much larger ones with Ar, on a learned potential. Where either cell lost an atom off its top, both lost as many in about 70%. The counts of broken bonds differed by 28% of their mean. Bonds are judged by distance."], "members": [{"member": "Si(100)-(2×1), with one Br on each dimer atom", "note": "In r²SCAN: The Cl stays, and once relaxed lies 1.8 Å above the host's top, bonded to 1 Si (2.06 Å). Knocked off the top: Br. Once relaxed, atoms of the slab that have moved by over 1 Å: 1 Br (it began 2.1 Å above the host's top). The furthest move is 4.05 Å. Bonds between its remaining atoms that are broken: 1 Si–Si and 1 Si–Br. New ones: 2 Si–Br (2.32 to 2.37 Å).", "r²SCAN": 0.0}, {"member": "Si(100)-(2×1), with one Cl on each dimer atom", "note": "In r²SCAN: The Cl hasn't left by the end, when it's 1.5 Å beneath the host's top, with 0.3 eV of kinetic energy. Nothing leaves within 563 fs. The impact reaches the slab's back, so the slab wasn't relaxed. Its own record lists a doubt.", "r²SCAN": 0.0}, {"member": "Si(100)-(2×1), with one F on each dimer atom", "note": "In r²SCAN: The Cl stays, and once relaxed lies 2.7 Å beneath the host's top, bonded to 1 Si (2.13 Å). Nothing leaves within 377 fs. Once relaxed, atoms of the slab that have moved by over 1 Å: 1 Si (it began 3.8 Å beneath the host's top). The furthest move is 2.12 Å. Bonds between its remaining atoms that are broken: 2 Si–Si. New ones: 2 Si–Si (2.74 to 2.76 Å). Its own record lists a doubt.", "r²SCAN": 0.0}, {"member": "bare Si(100), with buckled dimers (p(2×2))", "note": "In r²SCAN: The Cl stays, and once relaxed lies 1.0 Å above the host's top, bonded to 1 Si (2.10 Å). Nothing leaves within 418 fs. Once relaxed, atoms of the slab that have moved by over 1 Å: 3 Si (the deepest began 1.4 Å beneath the host's top). The furthest move is 2.81 Å. Bonds between its remaining atoms that are broken: 3 Si–Si. New ones: 3 Si–Si (2.39 to 2.49 Å). Its own record lists a doubt.", "r²SCAN": 0.0}, {"member": "bare Si(100), with buckled dimers (p(2×2)), after adding 13.5 F per nm²", "note": "In r²SCAN: The Cl stays, and once relaxed lies 0.5 Å above the host's top, bonded to 1 Si (2.06 Å). Nothing leaves within 491 fs. Once relaxed, atoms of the slab that have moved by over 1 Å: 5 F (the deepest began 0.8 Å beneath the host's top). The furthest move is 4.23 Å. Bonds between its remaining atoms that are broken: 2 Si–F and 1 Si–Si. New ones: 2 Si–F and 1 Si–Si (1.63 to 2.43 Å).", "r²SCAN": 0.0}]}, {"quantity": "the projectile's greatest depth beneath the top layer of Si atoms, in Å", "methods_and_checks": ["Each value is from one trajectory of a neutral atom into a slab at rest, by Born–Oppenheimer dynamics in VASP in the functional that is named. It hasn't been checked against measurements. That layer's height is the one above which the slab at rest has about one such atom per 30 Å²."], "members": [{"member": "Si(100)-(2×1), with one Br on each dimer atom", "note": "Its highest Si, which is bonded to 3 Si and 1 Br, lies 0.0 Å above that layer, and its highest atom of any kind 2.1 Å.", "r²SCAN": -0.64}, {"member": "Si(100)-(2×1), with one Cl on each dimer atom", "note": "Its highest Si, which is bonded to 3 Si and 1 Cl, lies 0.0 Å above that layer, and its highest atom of any kind 1.9 Å. Its own record lists a doubt.", "r²SCAN": 2.58}, {"member": "Si(100)-(2×1), with one F on each dimer atom", "note": "Its highest Si, which is bonded to 3 Si and 1 F, lies 0.0 Å above that layer, and its highest atom of any kind 1.5 Å. Its own record lists a doubt.", "r²SCAN": 4.48}, {"member": "bare Si(100), with buckled dimers (p(2×2))", "note": "Its highest Si, which is bonded to 3 Si, lies 0.0 Å above that layer, and its highest atom of any kind 0.0 Å. Its own record lists a doubt.", "r²SCAN": 2.05}, {"member": "bare Si(100), with buckled dimers (p(2×2)), after adding 13.5 F per nm²", "note": "Its highest Si, which is bonded to 2 Si and 2 F, lies 0.2 Å above that layer, and its highest atom of any kind 1.2 Å.", "r²SCAN": -0.48}]}, {"quantity": "the greatest kinetic energy of any of the slab's atoms, in eV", "methods_and_checks": ["Each value is from one trajectory of a neutral atom into a slab at rest, by Born–Oppenheimer dynamics in VASP in the functional that is named. It hasn't been checked against measurements."], "members": [{"member": "Si(100)-(2×1), with one Br on each dimer atom", "r²SCAN": 10.2}, {"member": "Si(100)-(2×1), with one Cl on each dimer atom", "note": "Its own record lists a doubt.", "r²SCAN": 18.21}, {"member": "Si(100)-(2×1), with one F on each dimer atom", "note": "Its own record lists a doubt.", "r²SCAN": 10.36}, {"member": "bare Si(100), with buckled dimers (p(2×2))", "note": "Its own record lists a doubt.", "r²SCAN": 8.73}, {"member": "bare Si(100), with buckled dimers (p(2×2)), after adding 13.5 F per nm²", "r²SCAN": 7.59}]}, {"quantity": "the potential energy at the step with the greatest force on the projectile, in eV", "methods_and_checks": ["Single points in VASP on structures from one r²SCAN trajectory for each member, counted from the slab at rest and the projectile far away. All the methods share those structures, and what an impact leaves is partly chance, so their agreement doesn't make a jump between members a trend. No such energy has been checked against a measurement."], "members": [{"member": "Si(100)-(2×1), with one Br on each dimer atom", "r²SCAN": 10.9, "r²SCAN+rVV10": 10.76, "PBEsol": 10.01, "RPBE": 11.2}, {"member": "Si(100)-(2×1), with one Cl on each dimer atom", "note": "Its own record lists a doubt.", "r²SCAN": 11.1, "r²SCAN+rVV10": 10.91, "PBEsol": 10.22, "RPBE": 11.73}, {"member": "Si(100)-(2×1), with one F on each dimer atom", "note": "Its own record lists a doubt.", "r²SCAN": 10.99, "r²SCAN+rVV10": 10.77, "PBEsol": 9.85, "RPBE": 11.54}, {"member": "bare Si(100), with buckled dimers (p(2×2))", "note": "Its own record lists a doubt.", "r²SCAN": 5.35, "r²SCAN+rVV10": 5.18, "PBEsol": 4.59, "RPBE": 5.91}, {"member": "bare Si(100), with buckled dimers (p(2×2)), after adding 13.5 F per nm²", "r²SCAN": 9.31, "r²SCAN+rVV10": 9.17, "PBEsol": 8.6, "RPBE": 9.66}], "agreement": {"margin": 0.2, "all methods": {"on_each_member's_sign": {"agree": 5, "disagree": 0}, "on_each_pair's_order": {"agree": 7, "disagree": 0, "too_close_to_tell": 3}}, "r²SCAN+rVV10 against r²SCAN": {"on_each_member's_sign": {"agree": 5, "disagree": 0}, "on_each_pair's_order": {"agree": 7, "disagree": 0, "too_close_to_tell": 3}, "mean_difference": -0.172, "mean_absolute_difference_as_percent_of_the_mean_size": 1.8, "mean_absolute_difference_in_changes_between_members_as_percent_of_their_mean_size": 1.6}, "PBEsol against r²SCAN": {"on_each_member's_sign": {"agree": 5, "disagree": 0}, "on_each_pair's_order": {"agree": 7, "disagree": 0, "too_close_to_tell": 3}, "mean_difference": -0.876, "mean_absolute_difference_as_percent_of_the_mean_size": 9.2, "mean_absolute_difference_in_changes_between_members_as_percent_of_their_mean_size": 7.5}, "RPBE against r²SCAN": {"on_each_member's_sign": {"agree": 5, "disagree": 0}, "on_each_pair's_order": {"agree": 7, "disagree": 0, "too_close_to_tell": 3}, "mean_difference": 0.478, "mean_absolute_difference_as_percent_of_the_mean_size": 5.0, "mean_absolute_difference_in_changes_between_members_as_percent_of_their_mean_size": 6.6}}}, {"quantity": "the lasting energy of the relaxed slab and of all that left it, in eV", "methods_and_checks": ["Single points in VASP on structures from one r²SCAN trajectory for each member, counted from the slab at rest and the projectile far away. All the methods share those structures, and what an impact leaves is partly chance, so their agreement doesn't make a jump between members a trend. No such energy has been checked against a measurement. The periodic cells are small, which can change what leaves and the damage. Such cells were tested against much larger ones with Ar, on a learned potential. Where either cell lost an atom off its top, both lost as many in about 70%. The counts of broken bonds differed by 28% of their mean. Bonds are judged by distance."], "members": [{"member": "Si(100)-(2×1), with one Br on each dimer atom", "note": "One k-point couples the damage to its periodic images, so each method's value includes +0.20 eV, by which a shifted 2×2 mesh changes r²SCAN's on the same structures.", "r²SCAN": 3.1, "r²SCAN+rVV10": 3.04, "PBEsol": 2.54, "RPBE": 3.09}, {"member": "Si(100)-(2×1), with one Cl on each dimer atom", "note": "The impact reaches the slab's back, so the slab wasn't relaxed. Its own record lists a doubt."}, {"member": "Si(100)-(2×1), with one F on each dimer atom", "note": "One k-point couples the damage to its periodic images, so each method's value includes +0.51 eV, by which a shifted 2×2 mesh changes r²SCAN's on the same structures. Its own record lists a doubt.", "r²SCAN": 3.08, "r²SCAN+rVV10": 2.9, "PBEsol": 2.01, "RPBE": 3.08}, {"member": "bare Si(100), with buckled dimers (p(2×2))", "note": "One k-point couples the damage to its periodic images, so each method's value includes +0.60 eV, by which a shifted 2×2 mesh changes r²SCAN's on the same structures. Its own record lists a doubt.", "r²SCAN": -0.36, "r²SCAN+rVV10": -0.52, "PBEsol": -0.88, "RPBE": -0.04}, {"member": "bare Si(100), with buckled dimers (p(2×2)), after adding 13.5 F per nm²", "note": "One k-point couples the damage to its periodic images, so each method's value includes +0.19 eV, by which a shifted 2×2 mesh changes r²SCAN's on the same structures.", "r²SCAN": 0.13, "r²SCAN+rVV10": -0.08, "PBEsol": -0.32, "RPBE": 0.73}], "agreement": {"margin": 0.3, "all methods": {"on_each_member's_sign": {"agree": 2, "disagree": 1, "too_close_to_tell": 1}, "on_each_pair's_order": {"agree": 5, "disagree": 0, "too_close_to_tell": 1}}, "r²SCAN+rVV10 against r²SCAN": {"on_each_member's_sign": {"agree": 3, "disagree": 0, "too_close_to_tell": 1}, "on_each_pair's_order": {"agree": 5, "disagree": 0, "too_close_to_tell": 1}, "mean_difference": -0.153, "mean_absolute_difference_as_percent_of_the_mean_size": 9.1, "mean_absolute_difference_in_changes_between_members_as_percent_of_their_mean_size": 3.5}, "PBEsol against r²SCAN": {"on_each_member's_sign": {"agree": 3, "disagree": 0, "too_close_to_tell": 1}, "on_each_pair's_order": {"agree": 5, "disagree": 0, "too_close_to_tell": 1}, "mean_difference": -0.65, "mean_absolute_difference_as_percent_of_the_mean_size": 39.0, "mean_absolute_difference_in_changes_between_members_as_percent_of_their_mean_size": 14.3}, "RPBE against r²SCAN": {"on_each_member's_sign": {"agree": 2, "disagree": 0, "too_close_to_tell": 2}, "on_each_pair's_order": {"agree": 5, "disagree": 0, "too_close_to_tell": 1}, "mean_difference": 0.227, "mean_absolute_difference_as_percent_of_the_mean_size": 13.9, "mean_absolute_difference_in_changes_between_members_as_percent_of_their_mean_size": 16.1}}}]}